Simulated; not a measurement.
{"formula": "Bi3Mg2Sb3O14", "space_group": "R-3m", "property": "band gap", "method": {"name": "HSE06, without phonons or spin–orbit coupling, but for the values that name the coupling", "program": "dft", "known_error": "In our tests on 56 compounds of Tl, Pb or Bi, HSE06 without spin–orbit coupling missed the measured gap by 0.5 eV on average, and was usually too wide."}, "notes": ["The change that spin–orbit coupling makes to the gap is from HSE06 made self-consistent with it.", "In our tests on 16 gaps under 4 eV, HSE06 with the coupling was 0.2 eV narrower than measured on average, and it can be 1 eV narrower in an ionic crystal.", "Coordinates of k are in the reciprocal axes of the conventional cell."], "values": {"band_gap_eV": 4.04, "gap_type": "indirect", "valence_top_at": "zone-boundary point k = (0, 0.5, 1)", "conduction_bottom_at": "zone-boundary point k = (0, 0, 1.5)", "least_direct_gap_eV": 4.18, "least_direct_gap_at": "zone-boundary point k = (0, 0, 1.5)", "band_gap_with_spin_orbit_eV": 3.51, "least_direct_gap_with_spin_orbit_eV": 3.64}, "structure": {"cell": {"a": 7.404, "c": 17.713}, "sites": [["Bi", "9d", 0.5, 0, 0.5], ["Mg", "3a", 0, 0, 0], ["Mg", "3b", 0, 0, 0.5], ["Sb", "9e", 0.5, 0, 0], ["O", "6c", 0, 0, 0.1113], ["O", "18h", 0.1345, 0.8655, 0.6866], ["O", "18h", 0.1426, 0.8574, 0.4419]], "relaxed_in": "r²SCAN", "starting_structure": "a guess, made by putting other elements into another crystal's structure, and relaxing or resizing it with learned potentials"}, "ground_state": {"method": "r²SCAN", "program": "dft", "energy_above_hull_meV_per_atom": 7, "band_gap_eV": 3.29, "band_gap_with_spin_orbit_eV": 2.8, "magnetic_order": "none"}, "run_times": {"this_property": ["HSE06 single point with band energies, 2 runs (22 atoms): 19 s (16 k-points, bands at 1 k-point) and 22 s (3×3×3 k-mesh, bands at 3 k-points) on 16 vCPUs (AMD EPYC).", "HSE06+SOC single point with band energies (22 atoms, 16 k-points, bands at 1 k-point): 84 s on 32 vCPUs (AMD EPYC).", "Together these used 56 vCPU-minutes."]}}